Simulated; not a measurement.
{"series": "Pairs of B on a site of Ga with a defect between the sites in wurtzite GaN, at the charge -1", "what_changes": "the partner", "about": "These values are gathered from the members' own records, and the series may have further members that aren't given here. A pair of members is compared in the methods that have both. The methods disagree on it if two put it in opposite orders, each by more than any stated margin, and it's otherwise too close to tell if one is within that margin. Signs are counted likewise. A percentage is null where the mean size is within the margin. Agreement between methods doesn't show that they're right.", "quantities": [{"quantity": "the relaxation volume with the Fermi level tied to the valence band's edge, in Å³", "methods_and_checks": ["Plane-wave PAW DFT, from supercells' stresses, with each method on its own lattice. Against measurements, and as a share of their mean size, HSE06 missed the volumes of 12 dopants in Si, Ge, GaAs and diamond by 20% on average, the pressure shifts of 16 levels in Si, Ge, GaAs and InP by 19%, and the traceless dipoles of 6 defects in Si and diamond by 26%, with every clear sign right. Most of those levels' shifts are largely the band's own. No other host was checked, and so no oxide or nitride."], "members": [{"member": "an interstitial F", "HSE06": 2.3, "DD-r²SCAN": 2.3, "r²SCAN": 2.3}, {"member": "an interstitial N", "HSE06": -1.1, "DD-r²SCAN": -0.9, "r²SCAN": -0.9}], "agreement": {"margin": 0.7, "all methods": {"on_each_member's_sign": {"agree": 2, "disagree": 0}, "on_each_pair's_order": {"agree": 1, "disagree": 0}}, "DD-r²SCAN against HSE06": {"on_each_member's_sign": {"agree": 2, "disagree": 0}, "on_each_pair's_order": {"agree": 1, "disagree": 0}, "mean_difference": 0.1, "mean_absolute_difference_as_percent_of_the_mean_size": 5.9, "mean_absolute_difference_in_changes_between_members_as_percent_of_their_mean_size": 5.9}, "r²SCAN against HSE06": {"on_each_member's_sign": {"agree": 2, "disagree": 0}, "on_each_pair's_order": {"agree": 1, "disagree": 0}, "mean_difference": 0.1, "mean_absolute_difference_as_percent_of_the_mean_size": 5.9, "mean_absolute_difference_in_changes_between_members_as_percent_of_their_mean_size": 5.9}}}]}